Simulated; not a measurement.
{"series": "Local modes of Fe_Ga–Si_Ga in wurtzite GaN, by charge", "what_changes": "the charge", "about": "These values are gathered from the members' own records, and the series may have further members that aren't given here. A pair of members is compared in the methods that have both. The methods disagree on it if two put it in opposite orders, each by more than any stated margin, and it's otherwise too close to tell if one is within that margin. Signs are counted likewise. A percentage is null where the mean size is within the margin. Agreement between methods doesn't show that they're right.", "quantities": [{"quantity": "the harmonic wavenumber of the highest local vibrational mode of the defect's light atoms and their neighbours, in cm⁻¹", "methods_and_checks": ["Plane-wave PAW DFT in VASP, by finite displacements, in cells of 64 to 224 sites. Each method relaxes the defect itself, on one fixed lattice. A mode counts as local only outside the host's phonon bands, so a defect with none may still vibrate faster than one whose mode lies in a gap between them. Another method's value is for the mode that is highest in r²SCAN, though it may not be that method's own highest. It's r²SCAN's value times their ratio, which may be from a smaller cell or fewer k-points. A small v is a vacancy. For modes of heavier atoms, r²SCAN passed a check against 45 measured lines in semiconductors, with none in an oxide. It found no mode for one. Its harmonic values of the rest were 2.0% off on average and 9% at worst, and its changes between defects in one host were 8% off, with the right sign in 269 of the 270 that were over 3%. HSE06 was about 2% off, and PBEsol and RPBE 3 to 4% too low."], "members": [{"member": "0", "note": "In r²SCAN it lies 13% above the host's phonon bands. The light atom with the largest share is Si (25%), which is nearest to N at 1.74 Å and N at 1.79 Å.", "r²SCAN": 836.0, "HSE06": 843.0, "PBEsol": 807.0, "RPBE": 827.0}, {"member": "+1", "note": "In r²SCAN it lies 5% above the host's phonon bands, but so near them that the longest longitudinal optical waves, which the cell lacks, may reach it. The light atom with the largest share is Si (22%), which is nearest to N at 1.77 Å and N at 1.78 Å.", "r²SCAN": 783.0, "HSE06": 788.0, "PBEsol": 761.0, "RPBE": 779.0}], "agreement": {"margin": 10.0, "all methods": {"on_each_member's_sign": {"agree": 2, "disagree": 0}, "on_each_pair's_order": {"agree": 1, "disagree": 0}}, "HSE06 against r²SCAN": {"on_each_member's_sign": {"agree": 2, "disagree": 0}, "on_each_pair's_order": {"agree": 1, "disagree": 0}, "mean_difference": 6.0, "mean_absolute_difference_as_percent_of_the_mean_size": 0.7, "mean_absolute_difference_in_changes_between_members_as_percent_of_their_mean_size": 3.8}, "PBEsol against r²SCAN": {"on_each_member's_sign": {"agree": 2, "disagree": 0}, "on_each_pair's_order": {"agree": 1, "disagree": 0}, "mean_difference": -25.5, "mean_absolute_difference_as_percent_of_the_mean_size": 3.2, "mean_absolute_difference_in_changes_between_members_as_percent_of_their_mean_size": 13.2}, "RPBE against r²SCAN": {"on_each_member's_sign": {"agree": 2, "disagree": 0}, "on_each_pair's_order": {"agree": 1, "disagree": 0}, "mean_difference": -6.5, "mean_absolute_difference_as_percent_of_the_mean_size": 0.8, "mean_absolute_difference_in_changes_between_members_as_percent_of_their_mean_size": 9.4}}}]}